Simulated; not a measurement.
{"property": "ideal biaxial strength", "host": "NbAl3", "host_structure": "D0₂₂", "load": "biaxial tension in (0 0 1)", "series": ["Ideal strengths of D0₂₂ NbAl3", "The ideal strength of D0₂₂ crystals in biaxial tension in (0 0 1)"], "definition": "The crystal is stretched equally along x and y, in (0 0 1), as in a strained film. It is free along the normal, and its atoms relax. The stress is the mean of xx and yy. The x axis is along [1 0 0]. The ideal strength is the first peak of the true stress against the engineering strain, along a path that keeps the cell's periodicity and the symmetry that the load leaves. It is an upper bound for a crystal with no defects, and real ones usually fail far below it.", "method": "r²SCAN, PBEsol and RPBE each relaxed the crystal and followed its own path, in VASP 6.6.1 (a patched build), in a cell of 4 atoms with 3,087 k-points and Methfessel–Paxton smearing of 0.2 eV. All values are from plane waves to 600 eV and the PAW datasets Nb_sv_GW and Al. Stresses were corrected for the basis's Pulay stress. An optimiser of ours relaxed whatever the load's symmetry leaves free, until what was left should change the stress by about 1% or 0.02 GPa, though a point, even the peak, can be some 6% high where the crystal is about to give way. The highest point was then nudged, within that symmetry, and relaxed again more tightly. A fall of under 2% or 0.12 GPa isn't counted as a peak. The peak is the highest calculated point, so its strain can be off by half a step, and its stress can be about 2% low. The runs had no spin, and at the highest stress a start from parallel moments found no lower state. r²SCAN's path was tested near its highest stress, and further back if it was unstable there. The test took the phonons by finite displacements (Phonopy), at the 8 wavevectors of a supercell of 32 atoms with 125 k-points, and long waves in every direction from the elastic constants under that stress. It misses instabilities at other wavevectors, and any that has healed by that strain. Wavevectors are in the conventional cell's reciprocal vectors. There is no spin–orbit coupling, zero-point motion or temperature.", "known_errors": "Values of this sort haven't been checked against measurements. In a sample of cases, a finer k-mesh with less smearing moved most peaks by under 1%, but several metals' by up to 7%. Where a curve pauses, the mesh can also decide whether that pause counts as the first peak, and so change the value severalfold. Single points in a second code, our DFT code, on the same structures gave most peak stresses within 2%, and all over 1 GPa within 6%. A metal's first slope is less certain than its peak. ", "peak_stress_GPa": {"r2SCAN": 23.5, "PBEsol": 22.3, "RPBE": 20.6}, "agreement": "The methods span 2.9 GPa, or 13% of their mean size.", "strain_at_the_peak_percent": {"r2SCAN": 14.0, "PBEsol": 13.3, "RPBE": 14.0}, "how_the_path_ends": {"r2SCAN, PBEsol and RPBE": "The stress passes through a smooth peak."}, "earlier_instability": "In r²SCAN no tested phonon or long wave is clearly unstable at a strain of 12.0%, where the stress is 97% of its highest.", "peak_stress_over_modulus_under_this_load_r2SCAN": 0.067, "unstrained_crystal": {"space_group": "I4/mmm (139)", "conventional_cell_to_which_the_indices_refer": {"r2SCAN": {"a_ang": 3.832, "c_ang": 8.572}, "PBEsol": {"a_ang": 3.825, "c_ang": 8.571}, "RPBE": {"a_ang": 3.874, "c_ang": 8.68}}, "modulus_under_this_load_from_the_elastic_constants_r2SCAN_GPa": 349, "the_same_from_a_parabola_through_the_path's_first_three_points_r2SCAN_GPa": 348, "structure_r2SCAN": {"cell_ang": [[-1.916, 1.916, 4.286], [1.916, -1.916, 4.286], [1.916, 1.916, -4.286]], "atoms_ang": ["Nb 0.000 0.000 0.000", "Al 0.000 0.000 4.286", "Al 0.000 1.916 2.143", "Al 1.916 0.000 2.143"]}}, "path_r2SCAN": {"columns": ["strain_percent", "stress_GPa", "energy_meV_per_atom", "volume_change_percent", "strain_along_z_percent", "the_Nb–Al_bond_that_stretches_most_ang"], "rows": ["0.0 | 0.01 | 0.0 | 0.0 | 0.0 | 2.71", "0.8 | 2.7 | 2.2 | 1.3 | -0.3 | 2.731", "2.0 | 6.34 | 13.0 | 3.3 | -0.7 | 2.764", "4.0 | 11.5 | 49.1 | 6.6 | -1.4 | 2.818", "6.0 | 15.6 | 104.3 | 9.9 | -2.2 | 2.872", "8.0 | 18.8 | 175.1 | 13.1 | -3.1 | 2.926", "10.0 | 21.3 | 258.1 | 16.2 | -4.0 | 2.981", "12.0 | 22.8 | 350.1 | 18.9 | -5.2 | 3.035", "14.0 | 23.5 | 447.0 | 20.8 | -7.0 | 3.089", "16.0 | 22.7 | 543.1 | 21.1 | -10.0 | 3.143"]}, "tests_of_stability_r2SCAN": {"columns": ["strain_percent", "lowest_phonon", "stiffness_of_the_softest_long_wave_GPa"], "rows": ["12.0 | 1.48 THz at q = (0.5, 0.5, 0) | 32.6"]}, "path_PBEsol_strain_percent_and_stress_GPa": "0.0 0.0; 0.8 2.62; 2.0 6.16; 4.0 11.1; 6.0 15.1; 8.0 18.2; 10.0 20.6; 12.0 22.0; 13.3 22.3; 14.0 22.3; 15.0 21.7; 16.0 20.9", "path_RPBE_strain_percent_and_stress_GPa": "0.0 0.0; 0.8 2.4; 2.0 5.67; 4.0 10.2; 6.0 13.9; 8.0 16.7; 10.0 18.8; 12.0 20.2; 14.0 20.6; 15.0 20.3; 16.0 19.6", "at_the_highest_stress_r2SCAN": {"space_group": "I4/mmm (139)", "stresses_xx_yy_zz_yz_xz_xy_GPa_tension_positive": [23.5, 23.5, -0.01, 0.0, 0.0, 0.0], "bonds_in_the_cell_with_their_lengths_unstrained_and_here_ang": ["4 Nb–Al: 2.71 to 3.09", "4 Al–Al: 2.71 to 3.09", "8 Nb–Al: 2.87 to 2.96", "8 Al–Al: 2.87 to 2.96"], "structure": {"cell_ang": [[-2.184, 2.184, 3.985], [2.184, -2.184, 3.985], [2.184, 2.184, -3.985]], "atoms_ang": ["Nb 0.000 0.000 0.000", "Al 0.000 0.000 3.985", "Al 0.000 2.184 1.993", "Al 2.184 0.000 1.993"]}}, "run_times": ["r²SCAN relaxation of the crystal, in VASP (4 atoms): 722 s on 16 vCPUs (Intel Xeon).", "r²SCAN relaxations along the path, in VASP, 2 runs (4 atoms): 662 to 1,217 s each on 16 vCPUs (AMD EPYC).", "r²SCAN single point at the peak, and a trial of moments, in VASP (4 atoms): 422 s on 16 vCPUs (AMD EPYC).", "r²SCAN phonons and stiffness of the unstrained crystal, in VASP (32 atoms): 5,126 s on 32 vCPUs (AMD EPYC).", "r²SCAN phonons and stiffness of the strained crystal, in VASP (32 atoms): 2,032 s on 32 vCPUs (AMD EPYC).", "PBEsol relaxation of the crystal, in VASP (4 atoms): 96 s on 16 vCPUs (AMD EPYC).", "PBEsol relaxations along the path, in VASP (4 atoms): 417 s on 16 vCPUs (Intel Xeon).", "RPBE relaxation of the crystal, in VASP (4 atoms): 73 s on 16 vCPUs (AMD EPYC).", "RPBE relaxations along the path, in VASP (4 atoms): 463 s on 16 vCPUs (Intel Xeon)."]}